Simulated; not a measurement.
{"formula": "Ba4Hf3TiO12", "space_group": "Amm2", "property": "surface energy and band edges", "of": {"face": "(1 1 1)", "terminations": ["HfO, with O at 0.10 Å beneath it as cut", "BaO, with HfO2 at 0.50 Å, BaO at 0.99 Å and 2 O at 1.50 Å beneath it as cut"]}, "method": {"name": "r²SCAN on a slab, with HSE06 for the band edges that are marked so", "program": "dft", "known_error": "We haven't tested such a face's values against measurement."}, "notes": ["The cut breaks 25.5 Ba–O (2.83 to 3.07 Å), 5.7 Hf–O (2.08 to 2.09 Å) and 1.4 Ti–O (2.34 Å) bonds per nm², for the two new faces together.", "The slab's two sides differ, so its energy and stress are their means, and any pair of numbers is in the order of the terminations.", "The slab is bare and stoichiometric. A learned potential (PET-OMat) chose its cut and starting positions, from which r²SCAN relaxed it, with its middle held. A reconstruction may have been missed.", "The values leave out spin–orbit coupling.", "The remaining notes are on the crystal's structure and ground state.", "In a wide-gap oxide of Ti, V, Nb, Ta, Mo or W, the gap in r²SCAN is typically 0 to 15% below the measured edge of absorption, by our tests."], "caution": "Some of these results are doubtful; see the notes after them.", "structure": {"cell": {"a": 16.438, "b": 5.881, "c": 5.898}, "sites": [["Ba", "4c", 0.1272, 0, 0], ["Ba", "4c", 0.3808, 0, 0.0103], ["Hf", "2a", 0, 0, 0.4995], ["Hf", "4c", 0.2543, 0, 0.501], ["Ti", "2b", 0.5, 0, 0.5349], ["O", "4c", 0.1273, 0, 0.4989], ["O", "4c", 0.3822, 0, 0.4903], ["O", "4d", 0, 0.2501, 0.2495], ["O", "4e", 0.5, 0.2382, 0.7372], ["O", "8f", 0.2539, 0.2497, 0.7497]], "relaxed_in": "r²SCAN", "starting_structure": "a guess, made by putting other elements into another crystal's structure, and relaxing or resizing it with learned potentials", "slab": {"atoms": 100, "thickness_A": 20.2, "surface_cell": {"a": 4.16, "b": 16.96, "gamma": 90.0}}}, "values": {"mean_surface_energy_J_per_m2": 1.42, "ionisation_energy_eV": null, "electron_affinity_eV": null, "mean_tensile_surface_stress_averaged_over_directions_N_per_m": 1.3, "outer_atoms_move_out_from_slab_middle_A": [{"Hf": -0.07, "O": 0.28}, {"Ba": -0.24, "O": -0.08}]}, "ground_state": {"method": "r²SCAN", "program": "dft", "energy_above_hull_meV_per_atom": 2, "magnetic_order": "none"}, "notes_on_the_results": {"notes": ["Those differ slightly, which adds to the error of any difference between the runs, and can by itself fail a check.", "Once relaxed, the slab seems to have an electric field inside, which tilts its levels from one face to the other. So its levels are unreliable, and aren't given as values.", "Another cut of this face, which the learned potential puts about as low or lower, wasn't calculated to the end or failed a check."]}, "run_times": {"this_property": ["The learned potential PET-OMat, first guess at the structure, which DFT may not use (20 atoms): 7 s on 4 vCPUs (AMD EPYC).", "The learned potential PET-OMat, screening and relaxations of candidate slabs, 4 runs (at most 128 atoms): from 78 s (1 face) to 8.5 min (14 faces) on 16 vCPUs, summing to 15 min.", "r²SCAN single point, 22 runs: from 16 s (40 atoms, 25 k-points, cell with vacuum) to 19 min (100 atoms, 52 k-points, cell with vacuum) on 16 vCPUs, summing to 1.9 h.", "r²SCAN single point, 8 runs (20 atoms): from 18 s (9 k-points, cell with vacuum) to 89 s (60 k-points) on 4 vCPUs (Intel Xeon), summing to 7.5 min.", "r²SCAN single point, 2 runs (200 atoms, 28 k-points, cell with vacuum): 22 to 23 min each on 32 vCPUs (Intel Xeon).", "r²SCAN relaxation in a fixed cell, 6 runs (cell with vacuum): from 15 s (20 atoms, 16 k-points, 7 steps) to 3.4 min (100 atoms, 4 k-points, 8 steps) on 16 vCPUs (Intel Xeon), summing to 5.8 min.", "r²SCAN single point with band energies, 3 runs (cell with vacuum): from 60 s (40 atoms, 25 k-points, bands at 34 k-points) to 7.5 min (100 atoms, 10 k-points, bands at 26 k-points) on 16 vCPUs (Intel Xeon), summing to 10 min.", "r²SCAN single point with band energies (20 atoms, 32 k-points, bands at 1 k-point): 36 s on 4 vCPUs (Intel Xeon).", "HSE06 single point with band energies (20 atoms, 32 k-points, bands at 1 k-point): 16 s on 16 vCPUs (AMD EPYC).", "HSE06 single point, 3 runs (cell with vacuum): from 29 s (20 atoms, 9 k-points) to 2.7 min (60 atoms, 3 k-points) on 16 vCPUs, summing to 3.7 min.", "r²SCAN single point, 2 runs (100 atoms, cell with vacuum): 11 min (10 k-points) and 39 min (52 k-points) on 16 vCPUs (Intel Xeon).", "Together these used 77 vCPU-hours.", "These runs were for 9 cuts of its faces together."]}}